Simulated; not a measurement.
{"property": "nucleation of a metal on a surface: a small cluster, flat against heaped", "metal": "Cu", "atoms": 4, "substrate": "monolayer WS₂", "series": ["Cu clusters on monolayer WS₂, by the number of atoms", "Clusters of 4 atoms on monolayer WS₂, by the metal", "Clusters of 4 Cu atoms, by the substrate"], "slab": "It's one free-standing layer. Its cell has 48 atoms.", "method": "Plane-wave PAW DFT, with a dipole correction, a 2×2 k-mesh and 0.03 eV of Gaussian smearing, from which the energies are extrapolated to none. r²SCAN+rVV10 (cutoff 450 eV) chose the structures. PBEsol (420 eV) and rev-vdW-DF2 (420 eV) relaxed those again wherever they give a value, with no wider search. Each of these has its own lattice constant. HSE06+D3(BJ) (420 eV) gives single points on r²SCAN+rVV10's structures. In the DFT code each final energy had a search for lower electronic states with collinear spins, which doesn't try every magnetic order. There is no spin–orbit, zero-point or thermal term, and no vibrations were calculated. The free atom is in each method's lowest state, which needn't be the real atom's.", "search": "The learned potentials PET-MAD-S v1.6.0 and PET-OMat-S v1.0.0 (with D3) and a third one relaxed 450 random, grown and altered starts, and any that split or came within 4.3 Å of its periodic image was dropped. r²SCAN+rVV10 at 450 eV on a 1×1 k-mesh shifted off Γ began to relax 14 of their low structures, and went on with 6, of which 3 had the full settings. A potential also chose some of the relaxations' steps, but every structure here ends on DFT's own forces (at most 0.06 eV/Å, or 0.08 in the other relaxed methods).", "definitions": "A cluster is heaped if an atom sits on top of others, or stands over 1.2 Å above one and clearly further from the slab, so an upright one counts. Any other is called flat, and can be tilted, puckered or even three-dimensional. Either may be a saddle. One under which a bond of the slab has parted counts apart, as reacted. Reactions, alloying and defects weren't searched for. But for their difference, the energies are of the lower of flat and heaped, and a positive binding is a gain.", "known_errors": "This method missed our own marks against measurements. In r²SCAN+rVV10, dimers' binding on metals had a median error of 47% (0.09 eV; always guessing the measured median gives 34%), too strong in 6 of 14, with the right sign in 10 of 11 changes over 0.1 eV. Lone atoms' binding, nearly all on metals, had a median error of 26% (0.53 eV; always guessing the measured median gives 15%), too strong in 21 of 26, with the right sign in 48 of 62 changes over 0.1 eV. Whether the flat cluster of six is the lower gave the observed wetting in 50 of 59 pairs, and wrongly said 'wets' in 9 and 'does not wet' in 0, while guessing that metals alone are wetted gets 50. No nitride, silica or passivated face was among these. A search of twice the effort from another seed, on 25 random pairs of this sort, ended over 0.1 eV lower for 8 of 129 structures and as much higher for 1 (by at most 1.2 eV, or 11% of that one's binding against free atoms). It found 6 forms that the first hadn't, and missed 3. With a denser mesh (and a metal one layer thicker) or a wider sheet, the binding per atom of 12 clusters of four against free atoms moved by at most 0.09 eV (2%). Heaped less flat moved by at most 0.11 eV (10% of its mean size), but for one case whose new search missed the lowest heap, by 2.0 eV.", "doubts": ["Some of these results are doubtful; see the notes after them."], "energies_eV": {"heaped less flat, for the whole cluster (positive if flat is lower)": {"r²SCAN+rVV10": 0.08, "PBEsol": 0.07, "rev-vdW-DF2": 0.0, "HSE06+D3(BJ)": 0.04}, "binding per atom, against lone adatoms": {"r²SCAN+rVV10": 0.87, "PBEsol": 0.8, "rev-vdW-DF2": 0.9, "HSE06+D3(BJ)": 0.89}, "binding of the last atom, against a lone adatom": {"r²SCAN+rVV10": 1.49, "PBEsol": 1.34, "rev-vdW-DF2": 1.46}, "energy per atom over the bulk metal": {"r²SCAN+rVV10": 1.82, "PBEsol": 1.76, "rev-vdW-DF2": 1.58}, "binding per atom, against free atoms": {"r²SCAN+rVV10": 2.31, "PBEsol": 2.32, "rev-vdW-DF2": 2.02, "HSE06+D3(BJ)": 1.98}, "binding against two clusters, of 2 and 2 atoms": {"r²SCAN+rVV10": 1.67, "PBEsol": 1.45, "rev-vdW-DF2": 1.33, "HSE06+D3(BJ)": 1.56}}, "agreement_on_the_sign": {"heaped less flat, for the whole cluster (positive if flat is lower)": "too close to tell, as a value is within 0.05 eV of zero", "binding per atom, against lone adatoms": "all 4 DFT methods agree"}, "structures_in_r²SCAN+rVV10": {"surface_cell_ang": [[12.68, 0.0], [6.34, 10.98]], "flat": {"shape": "planar", "raised_atoms": 0, "distances_between_neighbours_ang": [2.27, 2.37, 2.37, 2.37, 2.37], "each_atom's_nearest_in_the_slab_ang": ["S 2.20", "S 2.25", "S 2.20", "S 2.24"], "heights_over_the_clean_slab's_highest_atom_but_H_ang": [2.17, 2.16, 2.18, 2.14], "largest_move_of_a_slab_atom_but_H_ang": 0.05, "bader_charge_e": 0.52, "atoms'_Hirshfeld_moments_muB": [0.0, 0.0, 0.0, 0.0], "moment_of_the_cell_muB": 0.0, "highest_filled_and_lowest_empty_level_on_the_mesh_from_the_vacuum_eV": [-4.55, -3.86], "binding_within_the_cluster_lifted_off_and_frozen_eV": 6.76, "binding_of_that_frozen_cluster_to_the_slab_eV": 2.49, "distance_to_its_periodic_image_ang": 9.3, "atoms_from_its_middle_ang": ["Cu 1.13 0.00 0.01", "Cu -0.01 2.08 -0.01", "Cu -1.13 0.00 0.01", "Cu 0.01 -2.08 -0.02"], "nearest_slab_atoms_ang": ["S -1.62 -0.02 -2.14", "S 1.62 -0.02 -2.13", "S 0.00 -2.78 -2.15", "S 0.00 2.75 -2.15"]}, "heaped": {"shape": "planar", "raised_atoms": 1, "distances_between_neighbours_ang": [2.24, 2.37, 2.37, 2.38, 2.38], "each_atom's_nearest_in_the_slab_ang": ["S 2.12", "S 3.37", "S 2.26", "S 2.27"], "heights_over_the_clean_slab's_highest_atom_but_H_ang": [2.01, 3.29, 2.13, 2.12], "largest_move_of_a_slab_atom_but_H_ang": 0.03, "bader_charge_e": 0.44, "atoms'_Hirshfeld_moments_muB": [0.0, 0.0, 0.0, 0.0], "moment_of_the_cell_muB": 0.0, "highest_filled_and_lowest_empty_level_on_the_mesh_from_the_vacuum_eV": [-4.45, -3.74], "binding_within_the_cluster_lifted_off_and_frozen_eV": 6.6, "binding_of_that_frozen_cluster_to_the_slab_eV": 2.58, "distance_to_its_periodic_image_ang": 9.4, "atoms_from_its_middle_ang": ["Cu 1.10 0.01 -0.38", "Cu -0.73 -0.01 0.90", "Cu -0.15 -2.00 -0.26", "Cu -0.22 1.99 -0.27"], "nearest_slab_atoms_ang": ["S 1.73 0.03 -2.40", "S 0.11 -2.72 -2.38", "S 0.11 2.77 -2.37", "S -1.47 0.03 -2.38"]}}, "states_in_HSE06+D3(BJ)": {"flat": {"moment_of_the_cell_muB": 0.0, "highest_filled_and_lowest_empty_level_on_the_mesh_from_the_vacuum_eV": [-4.47, -3.54]}, "heaped": {"moment_of_the_cell_muB": 0.0, "highest_filled_and_lowest_empty_level_on_the_mesh_from_the_vacuum_eV": [-4.34, -3.43]}, "clean slab": {"band_edges_from_the_vacuum_on_a_3x3_mesh_through_Gamma_eV": [-6.12, -3.79]}, "D3's_part_of_heaped_less_flat_which_can_jump_with_coordination_eV": 0.13}, "beyond_DFT": "A repeat in the RPA gave no value.", "lone_adatom": {"binding_against_the_free_atom_eV": {"r²SCAN+rVV10": 1.45, "PBEsol": 1.52, "rev-vdW-DF2": 1.12, "HSE06+D3(BJ)": 1.09}, "in_r²SCAN+rVV10": {"each_atom's_nearest_in_the_slab_ang": ["S 2.25, S 2.25, S 2.25"], "heights_over_the_clean_slab's_highest_atom_but_H_ang": [1.28], "largest_move_of_a_slab_atom_but_H_ang": 0.07, "bader_charge_e": 0.36, "atoms'_Hirshfeld_moments_muB": [0.4], "moment_of_the_cell_muB": 1.0, "highest_filled_and_lowest_empty_level_on_the_mesh_from_the_vacuum_eV": [-4.29, -3.83]}}, "free_atom's_unpaired_electrons": {"r²SCAN+rVV10": 1.0, "PBEsol": 1.0, "rev-vdW-DF2": 1.0, "HSE06+D3(BJ)": 1.0}, "bulk_metal_cohesive_energy_eV": {"r²SCAN+rVV10": 4.14, "PBEsol": 4.08, "rev-vdW-DF2": 3.6}, "clean_slab_in_r²SCAN+rVV10": {"band_edges_from_the_vacuum_on_a_3x3_mesh_through_Gamma_eV": [-5.95, -3.98]}, "other_runs": "Those of the lone adatom, the clean slab and the other references are in this pair's record of two atoms, and each smaller cluster's in its own.", "notes_on_the_results": {"doubts": ["The program questioned the state or energy of the heaped cluster of 3 in r²SCAN+rVV10 (unconfirmed_state)."]}, "run_times": ["relaxations with a learned potential, and not DFT, 5 runs (52 atoms): 1 to 16 s each on one shared H100.", "search for a cluster's structures on the learned potential PET-MAD-S v1.6.0 (52 atoms): 202 s on 8 vCPUs (Intel Xeon).", "search for a cluster's structures on the learned potential PET-OMat-S v1.0.0 (52 atoms): 112 s on 8 vCPUs (AMD EPYC).", "r²SCAN+rVV10 points of a first look at a cluster, in the DFT code, 7 runs (52 atoms): 56 to 103 s each on 8 vCPUs (AMD EPYC, Intel Xeon).", "r²SCAN+rVV10 points of a first look at a cluster (first steps chosen on PET-MAD-S v1.6.0, corrected to them), in the DFT code, 3 runs (52 atoms): 101 to 124 s each on 8 vCPUs (AMD EPYC, Intel Xeon).", "r²SCAN+rVV10 points of a first look at a cluster (first steps chosen on PET-OMat-S v1.0.0, corrected to them), in the DFT code, 4 runs (52 atoms): 68 to 114 s each on 8 vCPUs (AMD EPYC, Intel Xeon).", "r²SCAN+rVV10 points that relax a cluster (first steps chosen on PET-OMat-S v1.0.0, corrected to them), in the DFT code, 2 runs (52 atoms): 28 to 55 s each on 8 vCPUs (AMD EPYC, Intel Xeon).", "r²SCAN+rVV10 points that relax a cluster, in the DFT code, 3 runs (52 atoms): 32 to 85 s each on 8 vCPUs (AMD EPYC, Intel Xeon).", "r²SCAN+rVV10 points that relax a cluster (first steps chosen on PET-MAD-S v1.6.0, corrected to them), in the DFT code (52 atoms): 45 s on 8 vCPUs (AMD EPYC).", "r²SCAN+rVV10 points that relax a cluster, with the search for lower states (first steps chosen on PET-OMat-S v1.0.0, corrected to them), in the DFT code, 2 runs (52 atoms): 262 to 727 s each on 16 vCPUs (AMD EPYC, Intel Xeon).", "r²SCAN+rVV10 points that relax a cluster, with the search for lower states, in the DFT code (52 atoms): 156 s on 16 vCPUs (AMD EPYC).", "PBEsol points that relax a cluster, with the search for lower states (first steps chosen on PET-OMat-S v1.0.0, corrected to them), in the DFT code, 2 runs (52 atoms): 121 to 384 s each on 16 vCPUs (Intel Xeon).", "rev-vdW-DF2 points that relax a cluster, with the search for lower states (first steps chosen on PET-OMat-S v1.0.0, corrected to them), in the DFT code, 2 runs (52 atoms): 84 to 454 s each on 16 vCPUs (AMD EPYC, Intel Xeon).", "HSE06+D3(BJ) single point of a cluster on its slab, with the search for lower states, in the DFT code, 2 runs (52 atoms): 2,701 to 4,811 s each on 32 vCPUs (Intel Xeon).", "r²SCAN+rVV10 single points of a cluster lifted off its slab, with the search for lower states, in the DFT code, 2 runs (4 atoms): 129 to 130 s each on 8 vCPUs (Intel Xeon).", "RPA single points on PBEsol's orbitals in the DFT code, with no result as it ran out of memory: 66 s on 4 vCPUs (AMD EPYC)."]}